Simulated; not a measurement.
{"series": "Pairs of La on a site of Zr with a defect on a site of Zr in monoclinic ZrO2, at the charge -2", "what_changes": "the partner", "about": "These values are gathered from the members' own records, and the series may have further members that aren't given here. A pair of members is compared in the methods that have both. The methods disagree on it if two put it in opposite orders, each by more than any stated margin, and it's otherwise too close to tell if one is within that margin. Signs are counted likewise. A percentage is null where the mean size is within the margin. Agreement between methods doesn't show that they're right.", "quantities": [{"quantity": "the relaxation volume with the Fermi level tied to the valence band's edge, in Å³", "methods_and_checks": ["Plane-wave PAW DFT, from supercells' stresses, with each method on its own lattice. Against measurements, and as a share of their mean size, HSE06 missed the volumes of 12 dopants in Si, Ge, GaAs and diamond by 20% on average, the pressure shifts of 16 levels in Si, Ge, GaAs and InP by 19%, and the traceless dipoles of 6 defects in Si and diamond by 26%, with every clear sign right. Most of those levels' shifts are largely the band's own. No other host was checked, and so no oxide or nitride."], "members": [{"member": "Al on a site of Zr", "HSE06": 8.0, "DD-r²SCAN": 10.8, "r²SCAN": 10.7}, {"member": "Ga on a site of Zr", "HSE06": 10.7, "DD-r²SCAN": 13.1, "r²SCAN": 13.0}, {"member": "Nb on a site of Zr", "note": "In the search this pair lay above its separated parts at every Fermi level, so it isn't bound, and would last only while they can't move.", "HSE06": 14.5, "DD-r²SCAN": 16.6, "r²SCAN": 16.0}, {"member": "Ti on a site of Zr", "HSE06": 12.1, "DD-r²SCAN": 13.9, "r²SCAN": 13.5}, {"member": "Y on a site of Zr", "note": "In the search this pair lay above its separated parts at every Fermi level, so it isn't bound, and would last only while they can't move.", "HSE06": 20.7, "DD-r²SCAN": 21.8, "r²SCAN": 21.7}], "agreement": {"margin": 0.7, "all methods": {"on_each_member's_sign": {"agree": 5, "disagree": 0}, "on_each_pair's_order": {"agree": 9, "disagree": 0, "too_close_to_tell": 1}}, "DD-r²SCAN against HSE06": {"on_each_member's_sign": {"agree": 5, "disagree": 0}, "on_each_pair's_order": {"agree": 10, "disagree": 0}, "mean_difference": 2.04, "mean_absolute_difference_as_percent_of_the_mean_size": 15.5, "mean_absolute_difference_in_changes_between_members_as_percent_of_their_mean_size": 13.7}, "r²SCAN against HSE06": {"on_each_member's_sign": {"agree": 5, "disagree": 0}, "on_each_pair's_order": {"agree": 9, "disagree": 0, "too_close_to_tell": 1}, "mean_difference": 1.78, "mean_absolute_difference_as_percent_of_the_mean_size": 13.5, "mean_absolute_difference_in_changes_between_members_as_percent_of_their_mean_size": 14.7}}}]}